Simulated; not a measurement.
{"material": "amorphous Si₅₆Al₃₉Ti₅ oxide", "family": "silicate, aluminate and oxynitride glasses", "design": {"Al": 39, "Mg": 0, "Sr": 0, "La": 0, "Y": 0, "Sc": 0, "Ta": 0, "Ti": 5, "nitrogen": 0}, "nominal_atomic_percent": {"Si": 19.96, "Al": 13.9, "Ti": 1.78, "O": 64.35}, "method": "One small cell of this glass, which a learned potential quenched from the melt. r²SCAN in the DFT code relaxed the atoms without spin, in a cell whose volume the potential had set, and HSE06 was run on the result. A gap lies between a cell's highest filled and lowest empty levels at Γ, so tail and defect states count. The formation energy is from the elements' crystals and O₂ and N₂ molecules, with no correction. The quench is many orders of magnitude faster than any real melt's, and the glass has no hydrogen or pores, so a deposited film may be denser or lighter. This composition may crystallise or unmix when it is really melted.", "check_against_measurements": "None of these values has been checked against measurements.", "atoms_in_the_cell": {"Al": 12, "O": 52, "Si": 16, "Ti": 1}, "shows_crystalline_order": false, "formation_energy_ev_per_atom": -2.989, "r2scan_gap_ev": 3.64, "hse06_gap_ev": 5.014, "relaxation": {"converged": true, "steps": 7, "energy_change_ev": -0.078, "largest_force_left_ev_per_angstrom": 0.033}, "structure_from_the_learned_potential": {"cubic_cell_side_angstrom": 10.418, "positions_angstrom": {"Al": [[1.988, 0.826, 6.581], [2.657, 8.284, 7.049], [6.176, 10.37, 3.289], [5.973, 8.31, 7.725], [2.592, 5.625, 9.045], [5.979, 1.204, 8.29], [10.204, 9.56, 0.531], [0.272, 7.344, 8.753], [3.291, 9.553, 4.319], [4.081, 6.214, 1.408], [5.166, 0.436, 5.884], [3.83, 2.855, 7.837]], "O": [[2.684, 8.014, 5.114], [4.435, 7.316, 7.187], [7.825, 7.327, 3.348], [0.413, 3.815, 4.544], [3.791, 7.118, 2.893], [5.806, 10.024, 7.328], [9.663, 8.582, 1.876], [5.022, 1.972, 6.824], [5.684, 5.997, 0.839], [0.976, 8.47, 10.032], [9.651, 5.475, 2.966], [2.269, 4.2, 9.981], [2.558, 0.014, 3.049], [0.817, 0.439, 1.027], [5.959, 5.109, 6.616], [2.32, 2.116, 7.632], [9.618, 2.836, 6.622], [1.629, 5.933, 3.719], [1.199, 9.591, 6.86], [4.724, 2.244, 9.237], [7.182, 4.86, 2.688], [3.586, 4.566, 1.728], [1.008, 1.364, 5.283], [7.564, 1.818, 8.0], [6.474, 8.4, 9.388], [7.104, 7.417, 6.761], [9.015, 10.053, 5.933], [3.693, 4.782, 7.808], [9.969, 0.73, 8.122], [9.632, 8.374, 7.888], [1.116, 3.848, 2.002], [6.923, 9.077, 1.536], [1.806, 6.851, 7.931], [3.128, 6.96, 10.348], [3.139, 9.696, 0.667], [6.69, 0.896, 4.914], [3.168, 9.036, 8.576], [8.115, 5.491, 5.171], [6.191, 3.321, 0.869], [2.989, 2.005, 1.141], [6.239, 0.5, 10.052], [9.079, 1.791, 4.304], [8.26, 5.237, 7.837], [5.04, 9.591, 4.319], [3.753, 5.651, 5.249], [8.018, 5.029, 0.11], [10.238, 5.841, 9.422], [8.666, 9.845, 10.188], [7.981, 9.924, 3.501], [3.385, 0.002, 5.88], [9.443, 3.27, 9.158], [5.422, 0.977, 2.162]], "Si": [[2.984, 6.633, 4.197], [9.998, 9.776, 7.223], [2.449, 3.655, 1.075], [6.753, 4.841, 1.105], [7.424, 5.861, 6.604], [2.667, 8.582, 10.013], [9.114, 2.155, 8.012], [8.187, 5.751, 3.577], [8.982, 4.84, 9.244], [10.292, 2.467, 5.206], [7.106, 9.523, 10.327], [4.496, 5.736, 6.68], [8.212, 8.603, 2.488], [2.33, 0.452, 1.532], [8.275, 0.509, 4.813], [0.625, 4.752, 3.269]], "Ti": [[5.194, 1.877, 0.643]]}}, "structure_relaxed_by_dft": {"cubic_cell_side_angstrom": 10.418, "positions_angstrom": {"Al": [[1.985, 0.812, 6.63], [2.673, 8.313, 7.043], [6.183, 10.369, 3.28], [5.995, 8.316, 7.737], [2.547, 5.619, 9.017], [5.984, 1.219, 8.285], [10.195, 9.581, 0.542], [0.248, 7.358, 8.739], [3.276, 9.568, 4.326], [4.09, 6.206, 1.391], [5.172, 0.424, 5.885], [3.834, 2.837, 7.85]], "O": [[2.675, 8.011, 5.081], [4.433, 7.326, 7.18], [7.826, 7.321, 3.346], [0.437, 3.772, 4.53], [3.797, 7.11, 2.877], [5.824, 10.024, 7.328], [9.668, 8.595, 1.889], [5.012, 1.955, 6.818], [5.697, 6.005, 0.817], [0.96, 8.487, 10.021], [9.655, 5.472, 2.972], [2.249, 4.19, 9.958], [2.566, 0.058, 3.06], [0.799, 0.46, 1.051], [5.949, 5.112, 6.62], [2.328, 2.098, 7.673], [9.603, 2.813, 6.6], [1.649, 5.897, 3.696], [1.19, 9.573, 6.896], [4.762, 2.274, 9.243], [7.179, 4.879, 2.681], [3.584, 4.562, 1.702], [1.022, 1.337, 5.316], [7.581, 1.801, 8.001], [6.465, 8.398, 9.411], [7.112, 7.411, 6.766], [8.997, 10.075, 5.962], [3.679, 4.788, 7.796], [9.999, 0.737, 8.119], [9.587, 8.388, 7.902], [1.104, 3.845, 1.978], [6.924, 9.084, 1.562], [1.788, 6.875, 7.919], [3.117, 6.953, 10.337], [3.111, 9.686, 0.68], [6.689, 0.898, 4.905], [3.176, 9.054, 8.582], [8.107, 5.482, 5.169], [6.194, 3.342, 0.872], [2.984, 2.011, 1.129], [6.229, 0.503, 10.058], [9.11, 1.761, 4.282], [8.258, 5.232, 7.832], [5.029, 9.62, 4.325], [3.755, 5.657, 5.24], [8.032, 5.032, 0.101], [10.248, 5.839, 9.405], [8.657, 9.842, 10.195], [7.979, 9.91, 3.522], [3.381, 10.361, 5.937], [9.459, 3.268, 9.143], [5.459, 1.003, 2.16]], "Si": [[2.987, 6.624, 4.181], [9.991, 9.78, 7.236], [2.435, 3.658, 1.057], [6.773, 4.856, 1.099], [7.417, 5.852, 6.602], [2.652, 8.581, 10.005], [9.126, 2.149, 8.004], [8.19, 5.752, 3.58], [8.994, 4.827, 9.231], [10.304, 2.431, 5.199], [7.091, 9.531, 10.347], [4.487, 5.745, 6.677], [8.223, 8.607, 2.503], [2.319, 0.464, 1.533], [8.269, 0.515, 4.822], [0.627, 4.725, 3.263]], "Ti": [[5.218, 1.902, 0.644]]}}, "run_times": ["a learned potential's quench at 7 K/ps in LAMMPS, 4 melts to a run, 4 runs (401 atoms): 3,787 to 5,021 s each on 4 vCPUs (AMD EPYC).", "a learned potential's quench of 6 small cells in LAMMPS (81 atoms): 266 s on 4 vCPUs (AMD EPYC).", "r²SCAN relaxation, 6 runs (79 to 81 atoms): 35 to 63 s each on 16 vCPUs (Intel Xeon).", "r²SCAN single point, 6 runs (79 to 81 atoms): 6 to 15 s each on 16 vCPUs (Intel Xeon).", "HSE06 single point, 6 runs (79 to 81 atoms): 21 to 41 s each on 16 vCPUs (Intel Xeon)."]}